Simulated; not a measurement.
{"formula": "Bi3TiSbO9", "space_group": "P2_1", "property": "orbital make-up of the electronic states", "method": {"name": "r²SCAN, with Löwdin's projections of the states", "program": "our DFT code", "known_error": "In our tests on 61 crystals, our DFT code and VASP agreed within 0.05 eV on a centre and 1 point on a share nine times in ten, but another choice of orbitals often changes a share by 10 to 60% of itself, and typically moves a centre by 0.1 eV, or by 0.3 for an early metal's d and 0.7 for a metal's p."}, "notes": ["Our DFT code projects the states on free atoms' orbitals, made orthogonal by Löwdin's method, and our own script averages over energy, so counts and shares are approximate.", "A shell's centre is the mean energy of the middle 80% of its filled states, over all its element's atoms, and its marks are the means around their 10% and 90% points. Its count includes its share of the bonds, so a formally empty shell has one too.", "What a shell has below the lowest energy that is counted, as in the 2s bands of N, O and F, is left out, so its count can be short.", "Energies are from the valence-band top, and states are counted down to −12 eV, or −17 for Bi 6s and Sb 5s. A shell may have gaps between its marks, so its centre is a mean and needn't be a level. Weight in a distant band can pull a mark far out, and the centre too.", "The shares of the highest filled and the lowest empty state are means over any states that are degenerate with them. Those within 0.3 eV can differ, since a flatter band nearby can outweigh that state.", "The rest of the states lies in shells that aren't named, such as most elements' outer s, or in no orbital, as between the atoms. Most metals' empty p shells aren't projected on, so their neighbours' counts and shares take in part of that weight.", "These states are calculated without spin–orbit coupling, which would split Bi 6p and Sb 5p.", "The remaining notes are on the crystal's structure and ground state.", "With spin–orbit coupling a gap in r²SCAN is usually too narrow, so it needn't be nearer the real one than the gap without."], "structure": {"cell": {"a": 5.4, "b": 5.434, "c": 12.973, "beta": 101.4}, "sites": [["Bi", "2a", 0.0239, 0, 0.1008], ["Bi", "2a", 0.2469, 0.9896, 0.492], ["Bi", "2a", 0.4333, 0.008, 0.8992], ["Ti", "2a", 0.1602, 0.4402, 0.3179], ["Sb", "2a", 0.333, 0.4313, 0.6692], ["O", "2a", 0.0296, 0.2045, 0.632], ["O", "2a", 0.0315, 0.4368, 0.1838], ["O", "2a", 0.0887, 0.7047, 0.6287], ["O", "2a", 0.2401, 0.2324, 0.9987], ["O", "2a", 0.2579, 0.7311, 0.9997], ["O", "2a", 0.3252, 0.4037, 0.5105], ["O", "2a", 0.349, 0.4328, 0.8182], ["O", "2a", 0.3604, 0.1274, 0.333], ["O", "2a", 0.4618, 0.6231, 0.3266]], "relaxed_in": "r²SCAN", "starting_structure": "a guess, made by putting other elements into another crystal's structure, and relaxing or resizing it with learned potentials"}, "values": {"filled_shells": {"Bi 6s": {"electrons_per_atom": 1.8, "centre_eV": -7.91, "lower_mark_eV": -9.7, "upper_mark_eV": -0.6}, "Bi 6p": {"electrons_per_atom": 1.3, "centre_eV": -3.39, "lower_mark_eV": -5.0, "upper_mark_eV": -1.2}, "Ti 3d": {"electrons_per_atom": 2.0, "centre_eV": -2.98, "lower_mark_eV": -5.3, "upper_mark_eV": -1.3}, "Sb 5s": {"electrons_per_atom": 0.7, "centre_eV": -7.9, "lower_mark_eV": -9.2, "upper_mark_eV": -6.5}, "Sb 5p": {"electrons_per_atom": 1.0, "centre_eV": -4.74, "lower_mark_eV": -5.4, "upper_mark_eV": -2.6}, "O 2p": {"electrons_per_atom": 5.0, "centre_eV": -2.38, "lower_mark_eV": -5.5, "upper_mark_eV": -0.6}}, "shares_within_0.3_eV_of_the_valence_band_top_percent": {"O 2p": 79, "Bi 6s": 14, "Bi 6p": 4, "Ti 3d": 1, "the rest": 2}, "shares_within_0.3_eV_of_the_conduction_band_bottom_percent": {"Ti 3d": 61, "O 2p": 14, "Bi 6p": 9, "Sb 5s": 8, "Sb 5p": 1, "the rest": 6}, "shares_of_the_highest_filled_state_percent": {"O 2p": 83, "Bi 6s": 12, "Bi 6p": 1, "Ti 3d": 1, "the rest": 2}, "shares_of_the_lowest_empty_state_percent": {"Ti 3d": 59, "Bi 6p": 12, "O 2p": 12, "Sb 5s": 10, "Sb 5p": 1, "Bi 6s": 1, "the rest": 6}}, "ground_state": {"method": "r²SCAN", "program": "our DFT code", "energy_above_hull_meV_per_atom": 5, "magnetic_order": "none"}, "notes_on_the_results": {"notes": ["The remaining notes are on the crystal's structure and ground state.", "Without spin–orbit coupling, a wide gap in r²SCAN of an oxide of Bi is typically within about 10% of the measured edge of absorption."]}, "run_times": {"this_property": ["Our DFT code, r²SCAN single point with density of states (28 atoms, 75 k-points, 550-point k-mesh for the density of states): 2.4 min on 16 vCPUs (AMD EPYC)."]}}